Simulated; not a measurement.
{"formula": "YHf2Sn", "space_group": "Cmcm", "property": "orbital make-up of the electronic states", "method": {"name": "r²SCAN, with Löwdin's projections of the states", "program": "our DFT code", "known_error": "In our tests on 61 crystals, our DFT code and VASP agreed within 0.05 eV on a centre and 1 point on a share nine times in ten, but another choice of orbitals often changes a share by 10 to 60% of itself, and typically moves a centre by 0.1 eV, or by 0.3 for an early metal's d and 0.7 for a metal's p."}, "notes": ["Our DFT code projects the states on free atoms' orbitals, made orthogonal by Löwdin's method, and our own script averages over energy, so counts and shares are approximate.", "A shell's centre is the mean energy of the middle 80% of its filled states, over all its element's atoms, and its marks are the means around their 10% and 90% points. Its count includes its share of the bonds, so a formally empty shell has one too.", "Energies are from the Fermi level, and states are counted down to −17 eV. A shell may have gaps between its marks, so its centre is a mean and needn't be a level. Weight in a distant band can pull a mark far out, and the centre too.", "Densities of states are of both spins, and are converged to about 5%, except beside narrow peaks and in dips. Those at the Fermi level are averaged over about 0.1 eV, so beside a steep edge they take in its tail.", "The rest of the states lies in shells that aren't named, such as most elements' outer s, or in no orbital, as between the atoms. Most metals' empty p shells aren't projected on, so their neighbours' counts and shares take in part of that weight.", "The d shell of Y is wide enough to take in part of the neighbours' states, so its weight in the filled states and at the Fermi level can be too high.", "These states are calculated without spin–orbit coupling, which would split Hf 5d and Sn 5p."], "caution": "The crystal's structure or ground state is in some doubt; see the notes after the results.", "structure": {"cell": {"a": 4.369, "b": 21.06, "c": 4.383}, "sites": [["Y", "4c", 0, 0.1894, 0.25], ["Hf", "4c", 0, 0.5501, 0.25], ["Hf", "4c", 0, 0.9484, 0.25], ["Sn", "4c", 0, 0.3414, 0.25]], "relaxed_in": "r²SCAN", "starting_structure": "a guess, made by putting other elements into another crystal's structure, and relaxing or resizing it with learned potentials"}, "values": {"filled_shells": {"Y 4d": {"electrons_per_atom": 1.9, "centre_eV": -1.78, "lower_mark_eV": -5.7, "upper_mark_eV": -0.3}, "Hf 5d": {"electrons_per_atom": 3.0, "centre_eV": -1.61, "lower_mark_eV": -3.6, "upper_mark_eV": -0.5}, "Sn 5s": {"electrons_per_atom": 1.3, "centre_eV": -7.62, "lower_mark_eV": -8.3, "upper_mark_eV": -5.2}, "Sn 5p": {"electrons_per_atom": 3.3, "centre_eV": -2.18, "lower_mark_eV": -4.0, "upper_mark_eV": -0.9}}, "states_at_the_fermi_level_per_eV_per_atom": 0.54, "mean_states_per_eV_per_atom_in_ranges_from_the_fermi_level": {"−1.5 to 0 eV": 0.94, "−0.3 to 0 eV": 0.43, "0 to 0.3 eV": 0.66, "0 to 1.5 eV": 0.74}, "shares_at_the_fermi_level_percent": {"Y 4d": 50, "Hf 5d": 36, "Sn 5p": 6, "the rest": 8}, "states_at_the_fermi_level_per_eV_per_atom_of_its_element": {"Y 4d": 1.09, "Hf 5d": 0.4, "Sn 5s": 0.005, "Sn 5p": 0.12}}, "ground_state": {"method": "r²SCAN", "program": "our DFT code", "energy_above_hull_meV_per_atom": 0, "magnetic_order": "ferromagnetic", "kind_of_order_is_decided_in_this_method": false}, "notes_on_the_results": {"notes": ["Within 1.5 eV of the Fermi level the density of states, per eV and atom and averaged over about 0.1 eV, is highest (1.45) at the lower end of that range. Within 1.5 eV of the Fermi level it is lowest (0.39) at −0.20 eV.", "The remaining notes are on the crystal's structure and ground state.", "The magnetic order is undecided, since the lowest states are too close to rank with confidence. DFT often gives a metal weak moments that the real one lacks, so this one's may not be real."]}, "run_times": {"this_property": ["Our DFT code, r²SCAN single point with density of states (8 atoms, 8×8×8 k-mesh, 15×15×15 k-mesh for the density of states, spin-polarised): 2.2 min on 16 vCPUs (AMD EPYC)."]}}